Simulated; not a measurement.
{"material": "F-43m CdTe(110) on Fm-3m ZrO₂(110)", "family": "junctions of semiconductors and insulators", "design": {"substrate": "ZrO2 Fm-3m", "film": "CdTe", "fit": 1}, "method": "One abrupt interface between two stoichiometric slabs in vacuum, at 0 K, with the film strained to the substrate. Indices are on the axes of each space group's standard setting. Each crystal was relaxed beforehand in r²SCAN+rVV10 in VASP. The learned potential PET-MAD ranked its faces and endings, and with D3 chose the arrangement, and but for magnetic metals and some other magnets set the film's thinning and inner displacements and each slab's far face, which DFT holds as they are. r²SCAN+rVV10 in our DFT code (PAW, 480 eV, dipole correction) relaxed up to 6 Å on each side of the interface, and the same atoms of each slab alone, for up to three pairs of endings. The values are those of the pair with the highest work of separation less the cost of its two cuts, which is the potential's less what the bare slabs gain in DFT. Band edges are those of the unstrained bulk crystals in HSE06, plus any spin–orbit shift from r²SCAN in VASP, lined up by the atoms' potentials in each slab's middle, and followed to the interface along any field there.", "check_against_measurements": {"summary": "The valence offsets were compared with published measurements on 103 pairs, whatever face was measured, and the conduction offsets on 40, many of them derived from measured gaps. They were 0.91 and 0.93 eV off (root mean square). Half of the valence offsets were within 0.38 eV, but 19 missed by over 1 eV, and the worst by 3.9 eV. Sorted afterwards, those with a face that is said to be made neutral by a partly filled plane, or with a warning of a field, did no better than predicting no change, and those with a gap of over 6 eV were about 1.2 eV off. The work and the dipole are unchecked. About a fifth of the library was added after this comparison: most of its magnets, ordered alloys and semimetals, every crystal of over 24 atoms, and those with Pr, Nd or a noble gas.", "properties": {"valence offset": {"bar": "missed, with a mean error in a change of 0.92 eV, against a bar of 0.35 and 1.76 for predicting no change", "least_change_taken_as_resolved": "0.95 eV"}, "conduction offset": {"bar": "missed, with a mean error in a change of 0.70 eV, against a bar of 0.35 and 1.42 for predicting no change", "least_change_taken_as_resolved": "0.95 eV"}}}, "known_limit": "Our DFT code often warns that a k-mesh, which is shifted off Γ, lacks the crystal's symmetry. For 107 bulk crystals with that warning, the HSE06 gaps were within 0.1 eV of VASP's. Its effect on the slabs is untested.", "warnings": ["Nothing tests how far the two crystals would react in time, or whether this interface could be grown. Other faces, endings or oxygen contents can give very different values."], "caution": "Some of these results are doubtful; see the notes after them.", "substrate": {"formula": "ZrO2", "space_group": "Fm-3m", "lattice_lengths_A": [5.081, 5.081, 5.081], "face": "(110)", "cells_in_the_ending": 1, "outer_planes_before_relaxing": "ZrO₂, ZrO₂ at 1.8 Å", "on_the_relaxed_bare_face": "each element's outermost atom lies at a depth of 0.0 Å for O and 0.3 Å for Zr", "hse06_gap_eV": 5.0, "r2scan_rvv10_gap_without_spin_orbit_coupling_eV": 3.89, "spin_orbit_coupling_included": true, "bare_ionisation_energy_eV": 6.54, "bare_electron_affinity_eV": 1.54}, "film": {"formula": "CdTe", "space_group": "F-43m", "lattice_lengths_A": [6.527, 6.527, 6.527], "face": "(110)", "cells_in_the_ending": 1, "outer_planes_before_relaxing": "CdTe, CdTe at 2.3 Å", "on_the_relaxed_bare_face": "each element's outermost atom lies at a depth of 0.0 Å for Te and 0.9 Å for Cd", "note": "The lattice lengths are the unstrained crystal's, and the bare levels the strained film's.", "hse06_gap_eV": 1.29, "r2scan_rvv10_gap_without_spin_orbit_coupling_eV": 1.17, "spin_orbit_coupling_included": true, "bare_ionisation_energy_eV": 5.36, "bare_electron_affinity_eV": 4.06}, "fit": "2 cells of CdTe(110) on 3 of ZrO₂(110), with [001] along [1-1-2], in 54.8 Å² and 139 atoms; the film is strained by −4.7% and −4.7% in the plane and +4.9% along its normal", "values": {"valence_offset_eV": 2.59, "conduction_offset_eV": -1.11, "work_of_separation_J_per_m2": 0.65, "shortest_distance_across_A": 2.1, "interface_dipole_eV": 1.41, "alignment": "straddling (type I), with the lower conduction edge in CdTe and the higher valence edge in CdTe"}, "standard_errors": {}, "definitions": {"valence_offset_eV": "The film's valence edge less the substrate's.", "conduction_offset_eV": "The film's conduction edge less the substrate's.", "work_of_separation_J_per_m2": "The energy to part the interface into two relaxed slabs, with the film still strained.", "shortest_distance_across_A": "The shortest distance between an atom of the substrate and one of the film.", "interface_dipole_eV": "How far joining raises the film's levels against the substrate's, from where a common vacuum level puts them."}, "search": ["the learned potential PET-MAD, with D3's dispersion, relaxed 32 placings, and has a work of separation of 0.73 J/m² for this one", "ZrO₂ ends, before relaxing and in one cell of its face, in ZrO₂, ZrO₂ at 1.8 Å", "CdTe ends, before relaxing and in one cell of its face, in CdTe, CdTe at 2.3 Å"], "other_endings": [], "bonding": "shortest distance across 2.10 Å (Cd–O, the film's atom first); contacts within 1.17 times their covalent radii and 0.7 Å of both atoms' shortest: Cd–O 1.8 per nm² at 2.10 Å, Te–Zr 3.7 per nm² at 3.16–3.26 Å", "structure": {"cell_A": [[3.593, 5.081, 0.0], [-7.185, 5.081, 0.0], [0.0, 0.0, 56.0]], "symbols": "Zr O O Zr O O Zr O O Zr O O Zr O O Zr O O Zr O O Zr O O Zr O O Zr O O Zr O O Zr O O Zr O O Zr O O Zr O O Zr O O Zr O O Zr O O Zr O O Zr O O Zr O O Zr O O Zr O O Zr O O Zr O O Zr O O Zr O O Zr O O Zr O O Zr O O Zr O O Zr O O Zr O O Cd Te Cd Te Cd Te Cd Te Cd Te Cd Te Cd Te Cd Te Cd Te Cd Te Cd Te Cd Te Cd Te Cd Te Cd Te Cd Te Cd Te Cd Te Cd Te Cd Te", "substrate_atoms": 99, "positions_from_the_learned_potential_A": [[-3.59, 5.08, 6.8], [-1.8, 6.31, 6.54], [-5.39, 3.86, 6.54], [-1.79, 7.62, 8.19], [-3.59, 8.88, 8.37], [-3.59, 6.35, 8.37], [-3.59, 5.08, 10.24], [-1.8, 6.35, 10.17], [-5.39, 3.82, 10.17], [-1.8, 7.62, 11.96], [-3.59, 8.89, 11.96], [-3.59, 6.35, 11.96], [-3.59, 5.08, 13.75], [-1.8, 6.35, 13.75], [-5.39, 3.81, 13.75], [-1.8, 7.62, 15.55], [-3.59, 8.89, 15.55], [-3.59, 6.35, 15.55], [-3.59, 5.08, 17.34], [-1.8, 6.35, 17.34], [-5.39, 3.81, 17.34], [-1.8, 7.62, 19.14], [-3.59, 8.89, 19.14], [-3.59, 6.35, 19.14], [-3.56, 5.1, 20.93], [-1.85, 6.47, 20.89], [-5.42, 3.95, 20.97], [-1.83, 7.67, 22.61], [-3.72, 8.76, 22.64], [-3.42, 6.21, 23.01], [-3.81, 4.78, 24.6], [-3.55, 5.12, 26.41], [-1.91, 8.59, 24.48], [-3.59, 10.16, 6.8], [-5.39, 6.31, 6.54], [1.8, 3.86, 6.54], [-5.39, 7.62, 8.19], [0.0, 3.8, 8.37], [0.0, 1.27, 8.37], [3.59, 5.08, 10.24], [-5.39, 6.35, 10.17], [1.8, 3.82, 10.17], [1.8, 2.54, 11.96], [0.0, 3.81, 11.96], [-0.0, 1.27, 11.96], [0.0, 0.0, 13.75], [-5.39, 6.35, 13.75], [1.8, 3.81, 13.75], [1.8, 2.54, 15.55], [0.0, 3.81, 15.55], [-0.0, 1.27, 15.55], [0.0, 0.0, 17.34], [-5.39, 6.35, 17.34], [1.8, 3.81, 17.34], [1.8, 2.54, 19.14], [0.0, 3.81, 19.14], [-0.0, 1.27, 19.14], [3.5, 5.09, 20.87], [-5.22, 6.52, 21.02], [1.77, 4.04, 20.76], [-5.34, 7.36, 22.99], [0.14, 3.62, 22.71], [0.05, 1.12, 22.66], [-3.64, 10.0, 24.32], [-5.51, 6.1, 24.56], [1.81, 3.71, 24.65], [0.0, 5.08, 6.8], [1.8, 6.31, 6.54], [-1.8, 3.86, 6.54], [-1.79, 2.54, 8.19], [-3.59, 3.8, 8.37], [0.0, 6.35, 8.37], [-0.0, 5.08, 10.24], [-1.8, 1.27, 10.17], [-1.8, 3.82, 10.17], [-1.8, 2.54, 11.96], [-3.59, 3.81, 11.96], [-0.0, 6.35, 11.96], [-0.0, 5.08, 13.75], [-1.8, 1.27, 13.75], [-1.8, 3.81, 13.75], [-1.8, 2.54, 15.55], [-3.59, 3.81, 15.55], [-0.0, 6.35, 15.55], [-0.0, 5.08, 17.34], [1.8, 6.35, 17.34], [-1.8, 3.81, 17.34], [-1.8, 2.54, 19.14], [-3.59, 3.81, 19.14], [-0.0, 6.35, 19.14], [0.01, 5.09, 20.89], [-1.87, 1.45, 21.03], [-1.75, 3.96, 20.96], [-1.73, 2.6, 22.85], [-3.57, 3.6, 22.65], [-0.26, 6.18, 22.87], [0.19, 4.92, 24.37], [1.88, 6.28, 24.41], [-1.71, 4.13, 24.45], [-2.53, 3.13, 48.6], [0.07, 3.0, 49.46], [0.71, 3.92, 46.9], [-0.09, 6.6, 46.71], [-2.8, 2.75, 44.37], [-0.03, 2.86, 44.37], [0.79, 4.02, 41.95], [-0.03, 6.67, 41.95], [-2.8, 2.75, 39.53], [-0.03, 2.86, 39.53], [0.79, 4.02, 37.11], [-0.03, 6.67, 37.11], [-2.8, 2.75, 34.69], [-0.03, 2.86, 34.69], [0.79, 4.02, 32.27], [-0.03, 6.67, 32.27], [-2.96, 2.65, 29.67], [-0.16, 2.79, 29.94], [0.99, 4.38, 28.04], [-0.07, 6.73, 27.09], [-6.13, 5.67, 48.6], [-3.53, 5.54, 49.46], [-2.88, 6.47, 46.9], [-3.68, 9.14, 46.71], [-6.4, 5.29, 44.37], [-3.62, 5.4, 44.37], [-2.8, 6.56, 41.95], [-3.62, 9.21, 41.95], [-6.4, 5.29, 39.53], [-3.62, 5.4, 39.53], [-2.8, 6.56, 37.11], [-3.62, 9.21, 37.11], [-6.4, 5.29, 34.69], [-3.62, 5.4, 34.69], [-2.8, 6.56, 32.27], [-3.62, 9.21, 32.27], [-6.3, 5.29, 29.85], [-3.56, 5.35, 29.93], [-2.82, 6.69, 27.57], [-3.55, 9.35, 27.42]], "relaxed_positions_A": [[-3.59, 5.08, 6.8], [-1.8, 6.31, 6.54], [-5.39, 3.86, 6.54], [-1.79, 7.62, 8.19], [-3.59, 8.88, 8.37], [-3.59, 6.35, 8.37], [-3.59, 5.08, 10.24], [-1.8, 6.35, 10.17], [-5.39, 3.82, 10.17], [-1.8, 7.62, 11.96], [-3.59, 8.89, 11.96], [-3.59, 6.35, 11.96], [-3.59, 5.08, 13.75], [-1.8, 6.35, 13.75], [-5.39, 3.81, 13.75], [-1.8, 7.62, 15.55], [-3.59, 8.89, 15.55], [-3.59, 6.35, 15.55], [-3.59, 5.08, 17.34], [-1.8, 6.35, 17.34], [-5.39, 3.81, 17.34], [-1.8, 7.62, 19.14], [-3.59, 8.89, 19.14], [-3.59, 6.35, 19.14], [-3.56, 5.1, 20.95], [-1.85, 6.48, 20.89], [-5.42, 3.97, 20.96], [-1.84, 7.68, 22.62], [-3.72, 8.76, 22.64], [-3.41, 6.2, 23.01], [-3.81, 4.78, 24.62], [-3.51, 5.17, 26.4], [-1.91, 8.59, 24.48], [-3.59, 10.16, 6.8], [-5.39, 6.31, 6.54], [1.8, 3.86, 6.54], [-5.39, 7.62, 8.19], [0.0, 3.8, 8.37], [0.0, 1.27, 8.37], [3.59, 5.08, 10.24], [-5.39, 6.35, 10.17], [1.8, 3.82, 10.17], [1.8, 2.54, 11.96], [0.0, 3.81, 11.96], [0.0, 1.27, 11.96], [0.0, 0.0, 13.75], [-5.39, 6.35, 13.75], [1.8, 3.81, 13.75], [1.8, 2.54, 15.55], [0.0, 3.81, 15.55], [0.0, 1.27, 15.55], [0.0, 0.0, 17.34], [-5.39, 6.35, 17.34], [1.8, 3.81, 17.34], [1.8, 2.54, 19.14], [0.0, 3.81, 19.14], [0.0, 1.27, 19.14], [3.5, 5.1, 20.88], [-5.23, 6.54, 21.02], [1.77, 4.06, 20.75], [-5.34, 7.36, 23.0], [0.15, 3.63, 22.7], [0.05, 1.12, 22.67], [-3.63, 10.0, 24.33], [-5.51, 6.09, 24.56], [1.81, 3.7, 24.65], [0.0, 5.08, 6.8], [1.8, 6.31, 6.54], [-1.8, 3.86, 6.54], [-1.79, 2.54, 8.19], [-3.59, 3.8, 8.37], [0.0, 6.35, 8.37], [-0.0, 5.08, 10.24], [-1.8, 1.27, 10.17], [-1.8, 3.82, 10.17], [-1.8, 2.54, 11.96], [-3.59, 3.81, 11.96], [0.0, 6.35, 11.96], [0.0, 5.08, 13.75], [-1.8, 1.27, 13.75], [-1.8, 3.81, 13.75], [-1.8, 2.54, 15.55], [-3.59, 3.81, 15.55], [0.0, 6.35, 15.55], [0.0, 5.08, 17.34], [1.8, 6.35, 17.34], [-1.8, 3.81, 17.34], [-1.8, 2.54, 19.14], [-3.59, 3.81, 19.14], [0.0, 6.35, 19.14], [0.01, 5.1, 20.91], [-1.87, 1.46, 21.03], [-1.75, 3.98, 20.96], [-1.72, 2.6, 22.86], [-3.58, 3.6, 22.64], [-0.27, 6.17, 22.88], [0.19, 4.92, 24.38], [1.87, 6.26, 24.4], [-1.71, 4.11, 24.42], [-2.54, 3.1, 48.66], [0.06, 2.97, 49.52], [0.71, 3.89, 46.96], [-0.09, 6.57, 46.76], [-2.81, 2.72, 44.43], [-0.03, 2.83, 44.43], [0.79, 3.99, 42.01], [-0.03, 6.64, 42.01], [-2.81, 2.72, 39.58], [-0.03, 2.83, 39.58], [0.79, 3.99, 37.16], [-0.03, 6.64, 37.16], [-2.81, 2.72, 34.74], [-0.03, 2.83, 34.74], [0.79, 3.99, 32.32], [-0.03, 6.64, 32.32], [-2.98, 2.62, 29.74], [-0.17, 2.77, 29.99], [1.04, 4.3, 28.08], [0.0, 6.68, 27.12], [-6.13, 5.64, 48.66], [-3.53, 5.51, 49.52], [-2.88, 6.43, 46.96], [-3.68, 9.11, 46.76], [-6.4, 5.26, 44.43], [-3.63, 5.37, 44.43], [-2.81, 6.53, 42.01], [-3.63, 9.18, 42.01], [-6.4, 5.26, 39.58], [-3.63, 5.37, 39.58], [-2.81, 6.53, 37.16], [-3.63, 9.18, 37.16], [-6.4, 5.26, 34.74], [-3.63, 5.37, 34.74], [-2.81, 6.53, 32.32], [-3.63, 9.18, 32.32], [-6.32, 5.26, 29.91], [-3.57, 5.33, 29.97], [-2.74, 6.67, 27.65], [-3.5, 9.34, 27.42]], "largest_force_eV_per_A": 0.044}, "notes_on_the_results": {"warnings": ["The joined cell has rearranged, moving an atom of O in ZrO₂ by 2.8 Å, and another search could end elsewhere.", "The crystals have begun to react or mix, and the values include that. These atoms have lost at least half of their shortest bonds to their own crystal, and are bonded to the other: 1 O of ZrO₂ (from Zr to Cd)."]}, "run_times": ["structure search with the learned potential PET-MAD and D3 (139 atoms): 395 s on 16 vCPUs (AMD EPYC).", "r²SCAN+rVV10 potentials and edges of a bulk crystal in our DFT code, 2 runs (2 to 3 atoms): 3 to 4 s each on 16 vCPUs (AMD EPYC).", "HSE06 band edges of a bulk crystal in our DFT code, 2 runs (2 to 3 atoms): 7 to 9 s each on 16 vCPUs (AMD EPYC, Intel Xeon).", "r²SCAN+rVV10 relaxation of a slab in our DFT code, 3 runs (40 to 139 atoms): 32 to 523 s each on 16 vCPUs (AMD EPYC, Intel Xeon).", "r²SCAN+rVV10 single point of a slab in our DFT code, 3 runs (40 to 139 atoms): 39 to 221 s each on 16 vCPUs (AMD EPYC)."]}